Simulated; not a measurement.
{"formula": "Sr2InReN4", "space_group": "P-1", "property": "orbital make-up of the electronic states", "method": {"name": "r²SCAN, with Löwdin's projections of the states", "program": "our DFT code", "known_error": "In our tests on 61 crystals, our DFT code and VASP agreed within 0.05 eV on a centre and 1 point on a share nine times in ten, but another choice of orbitals often changes a share by 10 to 60% of itself, and typically moves a centre by 0.1 eV, or by 0.3 for an early metal's d and 0.7 for a metal's p."}, "notes": ["Our DFT code projects the states on free atoms' orbitals, made orthogonal by Löwdin's method, and our own script averages over energy, so counts and shares are approximate.", "A shell's centre is the mean energy of the middle 80% of its filled states, over all its element's atoms, and its marks are the means around their 10% and 90% points. Its count includes its share of the bonds, so a formally empty shell has one too.", "What a shell has below the lowest energy that is counted, as in the 2s bands of N, O and F, is left out, so its count can be short.", "Energies are from the valence-band top, and states are counted down to −12 eV, or −17 for In 5s. A shell may have gaps between its marks, so its centre is a mean and needn't be a level. Weight in a distant band can pull a mark far out, and the centre too.", "The shares of the highest filled and the lowest empty state are means over any states that are degenerate with them. Those within 0.3 eV can differ, since a flatter band nearby can outweigh that state.", "The rest of the states lies in shells that aren't named, such as most elements' outer s, or in no orbital, as between the atoms. Most metals' empty p shells aren't projected on, so their neighbours' counts and shares take in part of that weight.", "The empty d shell of Sr is projected on for the shares, and not for the counts.", "The d shell of Sr is wide enough to take in part of the neighbours' states, so its weight in the filled states can be too high.", "These states are calculated without spin–orbit coupling, which would split In 5p and Re 5d.", "The remaining notes are on the crystal's structure and ground state.", "The gap in r²SCAN is typically 20 to 30% too narrow, by our tests."], "values": {"filled_shells": {"In 5s": {"electrons_per_atom": 1.5, "centre_eV": -3.43, "lower_mark_eV": -7.9, "upper_mark_eV": -0.3}, "In 5p": {"electrons_per_atom": 1.2, "centre_eV": -2.53, "lower_mark_eV": -5.1, "upper_mark_eV": -0.4}, "Re 5d": {"electrons_per_atom": 4.3, "centre_eV": -4.88, "lower_mark_eV": -5.7, "upper_mark_eV": -3.8}, "N 2p": {"electrons_per_atom": 4.2, "centre_eV": -2.98, "lower_mark_eV": -5.3, "upper_mark_eV": -1.2}}, "shares_within_0.3_eV_of_the_valence_band_top_percent": {"N 2p": 41, "In 5s": 24, "In 5p": 15, "Sr 4d": 10, "Re 5d": 4, "the rest": 7}, "shares_within_0.3_eV_of_the_conduction_band_bottom_percent": {"Re 5d": 38, "N 2p": 20, "Sr 4d": 20, "In 5p": 15, "In 5s": 1, "the rest": 7}, "shares_of_the_highest_filled_state_percent": {"N 2p": 42, "In 5s": 25, "In 5p": 14, "Sr 4d": 10, "Re 5d": 3, "the rest": 5}, "shares_of_the_lowest_empty_state_percent": {"Re 5d": 41, "Sr 4d": 23, "N 2p": 19, "In 5p": 14, "In 5s": 1, "the rest": 3}}, "structure": {"cell": {"a": 5.744, "b": 6.172, "c": 8.278, "alpha": 87.12, "beta": 85.4, "gamma": 89.6}, "sites": [["Sr", "2i", 0.2055, 0.226, 0.0237], ["Sr", "2i", 0.2258, 0.2116, 0.5356], ["In", "2i", 0.2869, 0.6882, 0.225], ["Re", "2i", 0.2603, 0.7138, 0.705], ["N", "2i", 0.0801, 0.4791, 0.773], ["N", "2i", 0.1517, 0.9475, 0.8059], ["N", "2i", 0.2462, 0.7833, 0.4877], ["N", "2i", 0.4356, 0.3412, 0.2618]], "relaxed_in": "r²SCAN", "starting_structure": "a guess, made by putting other elements into another crystal's structure, and relaxing or resizing it with learned potentials"}, "ground_state": {"method": "r²SCAN", "program": "our DFT code", "energy_above_hull_meV_per_atom": 0, "magnetic_order": "none"}, "run_times": {"this_property": ["Our DFT code, r²SCAN single point with density of states, 2 runs (16 atoms, 60 k-points, 630-point k-mesh for the density of states): 65 to 71 s each on 16 vCPUs (Intel Xeon).", "Of these, the runs added for the analysis of the shells (methods run: r²SCAN) used 19 vCPU-minutes.", "Of these, the runs added for the analysis of the band edges (methods run: r²SCAN) used 17 vCPU-minutes.", "A calculation may also rest on runs that weren't added for it."]}}